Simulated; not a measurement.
{"property": "local vibrational modes of a defect", "host": "orthorhombic Si₂N₂O", "formula": "Si2N2O", "defect": "F on a site of O paired with a vacancy of Si", "symbol": "F_O–v_Si", "charge": "-1", "space_group_of_the_host": "Cmc2_1", "series": ["Local modes of F on a site of O paired with another defect, in orthorhombic Si₂N₂O", "Local modes of F_O–v_Si in orthorhombic Si₂N₂O, by charge", "Local modes of F_O–v_Si(-1) across hosts"], "method": "Every value is calculated by DFT, and not measured, in the plane-wave PAW program VASP 6.6.1, and is in the meta-GGA r²SCAN unless it's under another method's name. The cell has 80 sites, on the lattice of r²SCAN in our DFT code, with one mean-value k-point, a cutoff of 500 eV and the PAW files F_GW_new, N_GW_new, O_GW_new and Si. Its charge has a uniform background, and its forces no correction for that. Each run began with a rough one in PBEsol, from neutral atoms, whose mismatch in charge can set off a BRMIX warning there. The form and spin that it starts from were the lowest at this charge in HSE06, in a search of many sites, shapes and spins in our DFT code, on an earlier build, in which this charge is stable for some Fermi levels. That leaves out states whose carrier spreads into the host's bands. Such a search misses a lower form in about 4% of cases. r²SCAN relaxed that start, and moved the light atom (F#1) by ±0.02 Å along three axes. The other force constants began as the perfect supercell's in r²SCAN, with guessed springs for new bonds. Those that a local mode needs were then calculated, by further moves along it, until at least 95% of it lay along calculated moves. That analysis is by our own code. To compare methods, the screened hybrid HSE06 and the GGAs PBEsol and RPBE were each set to relax the defect in that cell, and to move one light atom there along its stiffest axis. All keep that one lattice. Each method's own would change its values. There is no dispersion term, spin–orbit coupling, temperature or zero-point expansion of the lattice.", "lab_check": "For modes of heavier atoms, r²SCAN passed a check against 45 measured lines in semiconductors, with none in an oxide. It found no mode for one. Its harmonic values of the rest were 2.0% off on average and 9% at worst, and its changes between defects in one host were 8% off, with the right sign in 269 of the 270 that were over 3%. HSE06 was about 2% off, and PBEsol and RPBE 3 to 4% too low. Over both H and heavier atoms, 45 isotope shifts were 4.6% off. Most of the measured lines were read in abstracts, reviews and tables, and no mode in a gap of the host's bands was among them.", "known_error": "In 95 defects in oxides, nitrides and other crystals with wide gaps, a cell of about twice this size changed local modes by 0.5% on average and 2.6% at most, but for one that relaxed otherwise. A 2×2×2 k-mesh changed those of about 120 defects by 0.2% on average and 3% at most. Harder PAW files at 950 eV changed 115 defects' modes by 0.5% on average and 7% at most. Moving every atom changed three defects' by at most 0.2%. A mode near a band's edge can count as local in one cell and not in another, and one can be missed if it's weakly localised, above all in a gap, or if it lies mostly on a displaced neighbour. Under 1,000 cm⁻¹ HSE06's values, which come from its forces, are now and then rough. ", "definitions": "A local mode here lies outside the perfect crystal's phonon bands (over 1% above their top, or in a gap and 2.5% clear of them), and has at least 30% of its kinetic energy on the light atoms and their neighbours. The defect's other atoms may have modes of their own, which are given apart, and only where they were calculated and lie over 2% above the bands. The point group is that of the atoms within about 3 Å of the defect, to 0.05 Å. Modes that it makes degenerate are given as one, at their mean, since the cell's shape and its k-points can split them, and can lower the point group too. Wavenumbers are harmonic unless they're called anharmonic, and are for each element's commonest isotope. Whether a mode shows in infrared absorption or Raman scattering isn't calculated. A light atom's force constants and own wavenumbers are with every other atom held, along its three principal axes, and aren't lines of a spectrum. Its quartiles are those of the wavenumbers among which its kinetic energy along that axis is shared once all atoms move. Inside the host's bands these are rough, since they rest mostly on the perfect crystal's force constants, and are no sharp lines. A small v is a vacancy.", "structure_in_r²SCAN": {"shape": "One F lies on a 2-fold site of O, with 1 Si at 1.58 Å. A 4-fold site of Si is empty, 1.78 Å from the F.", "point_group": "C1", "atoms_Å": {"F#1": "0.000 0.000 0.000", "Si#2": "1.505 -0.386 -0.293", "N#3": "-1.985 -0.514 -2.197", "N#4": "-2.809 0.843 0.449", "N#5": "-1.987 -2.029 0.429"}, "largest_force_left_eV/Å": 0.005}, "electrons_in_r²SCAN": {"net_spin_μB": 2, "moments_in_the_atoms'_spheres_μB": {"N#3": 0.56, "N#4": 0.21, "N#5": 0.52}, "least_gap_within_one_spin_at_the_k_point_eV": 0.71, "energies_of_other_net_spins_above_it_unrelaxed_eV": {"0 μB, with every electron paired (opposed spins weren't tried, and may lie lower)": 1.02, "4 μB": 5.64}}, "top_of_the_host's_phonon_bands_in_r²SCAN": "1209 cm⁻¹, from the force constants of a perfect cell of 160 sites. Those lack the long-range field of the longest longitudinal optical waves, which may lie higher, or in a gap. Without that field a gap among the optical bands can also close, and a mode in it then isn't listed.", "local_modes": "In r²SCAN none was found about F#1, whose motion is shared among the host's own modes, or only weakly localised.", "light_atoms_in_r²SCAN": [{"atom": "F#1", "neighbours_Å": {"Si#2": 1.581}, "principal_axes": [{"axis": "-0.96 0.22 0.16", "force_constant_eV/Å²": 35.9, "own_wavenumber_cm⁻¹": 717, "quartiles_cm⁻¹": [270, 890, 900]}, {"axis": "0.27 0.91 0.33", "force_constant_eV/Å²": 3.68, "own_wavenumber_cm⁻¹": 229, "quartiles_cm⁻¹": [150, 180, 250]}, {"axis": "0.08 -0.36 0.93", "force_constant_eV/Å²": 2.74, "own_wavenumber_cm⁻¹": 198, "quartiles_cm⁻¹": [130, 150, 190]}]}], "own_wavenumber_of_F#1_along_its_stiffest_axis": {"by_method_cm⁻¹": {"r²SCAN": 717, "HSE06": 727, "PBEsol": 691, "RPBE": 678}, "methods'_range_as_%_of_their_mean": 6.9}, "bonds_by_method_Å": {"F#1–Si#2": {"r²SCAN": 1.581, "HSE06": 1.577, "PBEsol": 1.593, "RPBE": 1.602}}, "host_crystal": {"primitive_cell_Å": ["0.0000 0.0000 4.8559", "4.4423 2.7505 0.0000", "-4.4423 2.7505 0.0000"], "supercell_matrices": {"80 sites": [[0, 2, 0], [1, -1, -2], [-2, 1, 0]]}}, "run_times": ["r²SCAN relaxation, force constants and local modes, in VASP, in the small cell (79 atoms): 2,975 s on 16 vCPUs (Intel Xeon).", "HSE06 relaxation and displacements, in VASP, in the small cell (79 atoms): 2,722 s on 32 vCPUs (AMD EPYC).", "PBEsol relaxation and displacements, in VASP, in the small cell (79 atoms): 690 s on 16 vCPUs (AMD EPYC).", "RPBE relaxation and displacements, in VASP, in the small cell (79 atoms): 988 s on 16 vCPUs (Intel Xeon).", "r²SCAN single point at another spin, in VASP, in the small cell, 2 runs (79 atoms): 187 to 205 s each on 16 vCPUs (AMD EPYC, Intel Xeon)."]}